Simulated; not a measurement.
{"material": "amorphous Al₅₉Si₄₁ oxide", "family": "silicate, aluminate and oxynitride glasses", "design": {"Al": 59, "Mg": 0, "Sr": 0, "La": 0, "Y": 0, "Sc": 0, "Ta": 0, "Ti": 0, "nitrogen": 0}, "nominal_atomic_percent": {"Al": 21.81, "Si": 15.16, "O": 63.03}, "method": "One small cell of this glass, which a learned potential quenched from the melt. r²SCAN in the DFT code relaxed the atoms without spin, in a cell whose volume the potential had set, and HSE06 was run on the result. A gap lies between a cell's highest filled and lowest empty levels at Γ, so tail and defect states count. The formation energy is from the elements' crystals and O₂ and N₂ molecules, with no correction. The quench is many orders of magnitude faster than any real melt's, and the glass has no hydrogen or pores, so a deposited film may be denser or lighter. This composition may crystallise or unmix when it is really melted.", "check_against_measurements": "None of these values has been checked against measurements.", "atoms_in_the_cell": {"Al": 18, "O": 53, "Si": 13}, "shows_crystalline_order": false, "formation_energy_ev_per_atom": -3.014, "r2scan_gap_ev": 4.702, "hse06_gap_ev": 5.816, "relaxation": {"converged": true, "steps": 6, "energy_change_ev": -0.088, "largest_force_left_ev_per_angstrom": 0.054}, "structure_from_the_learned_potential": {"cubic_cell_side_angstrom": 10.31, "positions_angstrom": {"Al": [[5.583, 1.894, 5.84], [4.534, 4.006, 4.537], [5.386, 0.97, 8.622], [10.049, 3.506, 0.371], [0.697, 5.561, 2.479], [5.849, 5.271, 6.416], [0.417, 0.333, 5.592], [9.841, 9.002, 0.886], [3.168, 1.057, 4.185], [8.306, 1.683, 7.171], [3.84, 7.217, 8.213], [7.969, 0.964, 10.265], [8.41, 6.271, 1.206], [3.307, 6.796, 5.598], [5.834, 5.756, 2.915], [3.611, 9.889, 6.194], [9.668, 9.491, 8.221], [7.356, 3.317, 1.767]], "O": [[0.398, 8.983, 5.11], [0.47, 7.7, 0.202], [3.039, 8.421, 9.765], [7.327, 5.157, 2.145], [2.418, 0.472, 0.382], [0.917, 4.068, 6.517], [3.851, 9.202, 1.878], [8.574, 8.295, 7.644], [4.178, 9.876, 4.405], [2.219, 6.548, 8.559], [2.256, 5.607, 1.819], [0.853, 2.477, 1.112], [8.517, 2.577, 0.579], [7.789, 6.432, 9.925], [3.053, 4.822, 5.083], [0.963, 8.908, 8.251], [7.135, 6.211, 7.268], [7.594, 2.47, 3.265], [9.183, 10.023, 9.841], [3.884, 4.466, 0.147], [5.822, 5.456, 4.634], [6.079, 8.462, 2.98], [3.861, 7.4, 4.048], [0.277, 10.218, 1.828], [9.647, 5.797, 7.681], [5.403, 7.34, 8.99], [4.892, 0.614, 6.895], [4.687, 2.516, 8.815], [4.513, 4.35, 2.776], [3.434, 8.292, 6.742], [9.74, 1.408, 4.632], [7.232, 1.171, 8.585], [4.877, 10.185, 9.825], [9.053, 6.91, 5.406], [0.646, 4.504, 3.878], [9.692, 0.558, 7.105], [6.0, 4.73, 8.899], [8.411, 8.126, 1.719], [7.302, 1.411, 5.655], [4.386, 6.104, 6.856], [6.005, 3.062, 0.725], [8.732, 3.343, 7.137], [0.149, 7.083, 3.172], [2.222, 0.62, 5.672], [1.402, 6.547, 5.439], [7.128, 0.068, 1.198], [7.927, 10.107, 3.639], [5.516, 3.585, 6.17], [2.246, 1.293, 2.86], [0.151, 3.736, 9.055], [9.784, 5.089, 1.257], [4.848, 6.482, 1.66], [4.428, 2.2, 4.515]], "Si": [[8.211, 1.312, 4.185], [5.136, 3.653, 9.824], [1.543, 7.812, 9.288], [1.397, 1.051, 1.539], [0.137, 7.473, 4.719], [4.464, 8.658, 3.266], [6.562, 6.263, 8.944], [10.008, 4.209, 7.617], [3.608, 9.687, 0.335], [3.769, 5.256, 1.551], [1.426, 4.832, 5.214], [7.35, 9.3, 2.356], [8.678, 6.858, 6.989]]}}, "structure_relaxed_by_dft": {"cubic_cell_side_angstrom": 10.31, "positions_angstrom": {"Al": [[5.562, 1.902, 5.865], [4.534, 4.009, 4.526], [5.386, 0.963, 8.644], [10.085, 3.523, 0.348], [0.726, 5.564, 2.466], [5.856, 5.294, 6.384], [0.404, 0.327, 5.589], [9.859, 9.033, 0.899], [3.163, 1.051, 4.188], [8.306, 1.663, 7.166], [3.833, 7.198, 8.214], [7.992, 0.973, 10.262], [8.44, 6.282, 1.201], [3.297, 6.783, 5.581], [5.839, 5.712, 2.876], [3.605, 9.872, 6.202], [9.674, 9.469, 8.224], [7.371, 3.311, 1.747]], "O": [[0.377, 8.978, 5.093], [0.475, 7.728, 0.217], [3.028, 8.433, 9.778], [7.359, 5.155, 2.132], [2.374, 0.472, 0.413], [0.89, 4.055, 6.474], [3.832, 9.223, 1.899], [8.572, 8.274, 7.653], [4.193, 9.882, 4.417], [2.23, 6.523, 8.6], [2.298, 5.679, 1.833], [0.888, 2.539, 1.145], [8.543, 2.596, 0.556], [7.792, 6.453, 9.929], [3.055, 4.828, 5.075], [0.958, 8.858, 8.236], [7.135, 6.187, 7.283], [7.581, 2.457, 3.25], [9.206, 10.037, 9.836], [3.845, 4.419, 0.15], [5.821, 5.468, 4.607], [6.077, 8.474, 2.971], [3.856, 7.405, 4.035], [0.215, 10.29, 1.844], [9.655, 5.781, 7.686], [5.402, 7.35, 8.97], [4.885, 0.605, 6.917], [4.707, 2.52, 8.797], [4.527, 4.355, 2.771], [3.402, 8.275, 6.739], [9.726, 1.415, 4.643], [7.228, 1.161, 8.587], [4.846, 10.213, 9.858], [9.046, 6.898, 5.416], [0.685, 4.48, 3.839], [9.686, 0.535, 7.107], [5.989, 4.747, 8.963], [8.414, 8.149, 1.716], [7.284, 1.414, 5.658], [4.383, 6.099, 6.846], [6.003, 3.041, 0.733], [8.739, 3.318, 7.163], [0.119, 7.067, 3.168], [2.22, 0.606, 5.681], [1.397, 6.539, 5.419], [7.145, 0.096, 1.204], [7.925, 10.103, 3.65], [5.532, 3.603, 6.154], [2.208, 1.303, 2.897], [0.214, 3.711, 9.031], [9.819, 5.114, 1.227], [4.899, 6.434, 1.588], [4.421, 2.199, 4.53]], "Si": [[8.201, 1.312, 4.185], [5.123, 3.644, 9.839], [1.545, 7.8, 9.3], [1.369, 1.088, 1.561], [0.117, 7.465, 4.719], [4.465, 8.669, 3.267], [6.55, 6.265, 8.971], [10.026, 4.192, 7.614], [3.568, 9.7, 0.353], [3.776, 5.245, 1.532], [1.426, 4.826, 5.185], [7.349, 9.314, 2.354], [8.674, 6.84, 6.999]]}}, "run_times": ["a learned potential's quench at 7 K/ps in LAMMPS, 4 melts to a run, 4 runs (403 atoms): 2,763 to 4,296 s each on 4 vCPUs (AMD EPYC, Intel Xeon).", "a learned potential's quench of 6 small cells in LAMMPS (81 atoms): 242 s on 4 vCPUs (AMD EPYC).", "r²SCAN relaxation, 6 runs (81 to 84 atoms): 15 to 86 s each on 16 vCPUs (AMD EPYC, Intel Xeon).", "r²SCAN single point, 6 runs (81 to 84 atoms): 5 to 9 s each on 16 vCPUs (AMD EPYC, Intel Xeon).", "HSE06 single point, 6 runs (81 to 84 atoms): 14 to 52 s each on 16 vCPUs (AMD EPYC, Intel Xeon)."]}